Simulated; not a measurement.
{"title": "Ordered monolayers of R–PO(OH)₂ (R = undecyl) on bare Co(0001)", "method": "Plane-wave PAW DFT in VASP 6.6.1, at 0 K with no vibrations. rev-vdW-DF2 relaxed the structures, and r²SCAN+rVV10, optB88-vdW and BEEF-vdW are single points on those. The three vdW-DFs use VASP's recommended PAW datasets at 500 eV, and r²SCAN+rVV10 harder ones at 600 eV. The single points have real-space projectors, a dipole correction and on a metal a finer mesh of k-points than the relaxations. Smearing is Gaussian, of 0.15 eV on a metal and otherwise 0.03, and energies are extrapolated to none. At each density, rigid molecules with extended chains were packed from random starts, the learned potential PET-MAD-S with D3 relaxed and varied the best of those, and DFT relaxed the lowest few. The free molecule is the lowest of up to four conformers, with its chain extended. A second search on the potential began from the lowest arrangements of the heads and their protons that it had found with ethyl tails. The face is a ferromagnet, with collinear spins.", "known_errors": "This kind of calculation missed our marks against measured monolayers, each of which was compared at its measured density, or else at the one with the lowest energy per molecule. For 33 layers the change of work function was off by 0.5 to 0.6 eV (69 to 87%, by the functional), mostly too negative, which is about as poor as guessing one value. Only 8 of those were measured from a clean face, and there rev-vdW-DF2 was off by 0.4 eV (56%). The tilts of 22 were off by 23° (109%), mostly too large. The thicknesses of 13 were off by 18%, and the densities of 18 by 19%, both mostly too small. The energies are unchecked. A second, harder search of 55 random layers found a packing over 0.1 eV lower for 3 of them, by up to 0.3 eV (16%). It moved their changes of work function, which depend strongly on the packing, by about 0.14 eV (12%) on average, and by up to 1.6 eV. Finer k-points moved 16 layers' energies by at most 0.02 eV (0.3% on average). The layer is a perfect crystal with at most three molecules in its cell, on a flat face. So small a cell can space the heads unevenly, which overstates a layer's crowding. A real layer has disordered chains, domains and pinholes, and may rebuild the face, as thiolates do on Cu, Ag and Au by binding adatoms. The search started from the stated form of the head, with acidic protons free to move, so another form may be lower. No barrier to forming the layer, or to its falling apart, was calculated. The energies leave out the entropy that a gas loses on binding, and any solvent, so they don't by themselves say which density forms. ", "face": {"name": "bare Co(0001)", "made": "The slab was cut from the bulk crystal, with 4 atomic layers. The lowest 2 are held at the bulk's places. It keeps the lattice constants of r²SCAN+rVV10, and was relaxed again in each layer's own cell."}, "molecule": {"formula": "C₁₁H₂₅O₃P", "smiles": "OP(=O)(O)CCCCCCCCCCC", "R": "undecyl"}, "equation": "R–PO(OH)₂ → RPO₃H* + ½ H₂", "notation": "* marks what is on the face, and a negative energy is downhill from the clean face and the gas. A tilt is from the face's normal, and the thickness runs from the clean face's highest atom to each molecule's highest, both other than H, and is averaged over the cell's molecules. The change of work function is that of the vacuum level over the face, against that under the slab. The change of moment is the whole cell's spin less the clean slab's, and is uncertain by about 0.2 μB, a third of a thiolate's.", "layers": [{"molecules_per_nm²": 4.76, "area_per_molecule_Å²": 21.0, "molecules_in_the_cell": 1, "k_points": "8×10, and 6×7 in r²SCAN+rVV10", "energy_of_the_equation_per_molecule_eV": {"rev-vdW-DF2": -2.57, "r²SCAN+rVV10": -2.7, "optB88-vdW": -3.03, "BEEF-vdW": -1.91}, "energy_per_area_in_rev-vdW-DF2_eV_per_nm²": -12.2, "change_of_work_function_eV": {"rev-vdW-DF2": -1.74, "r²SCAN+rVV10": -1.78, "optB88-vdW": -1.69, "BEEF-vdW": -1.55}, "change_of_moment_per_molecule_μB": {"rev-vdW-DF2": 0.0, "r²SCAN+rVV10": 0.3, "optB88-vdW": 0.0, "BEEF-vdW": 0.0}, "work_function_of_the_clean_slab_eV": {"rev-vdW-DF2": 5.23, "r²SCAN+rVV10": 5.12, "optB88-vdW": 5.24, "BEEF-vdW": 5.14}, "tilt_of_each_tail_degrees": [23], "thickness_Å": 15.9, "gauche_bonds_within_the_cell's_tails": 0, "each_molecule's_bonds_to_the_face_Å": ["O–Co 2.05, O–Co 2.09, O–Co 2.28"], "packings_relaxed_with_the_potential": 239, "DFT's_other_packings_above_it_eV_per_molecule": [0.04, 0.11]}, {"molecules_per_nm²": 3.81, "area_per_molecule_Å²": 26.3, "molecules_in_the_cell": 1, "k_points": "7×10, and 5×7 in r²SCAN+rVV10", "energy_of_the_equation_per_molecule_eV": {"rev-vdW-DF2": -2.47, "r²SCAN+rVV10": -2.72, "optB88-vdW": -2.96, "BEEF-vdW": -1.56}, "energy_per_area_in_rev-vdW-DF2_eV_per_nm²": -9.4, "change_of_work_function_eV": {"rev-vdW-DF2": -1.5, "r²SCAN+rVV10": -1.59, "optB88-vdW": -1.46, "BEEF-vdW": -1.35}, "change_of_moment_per_molecule_μB": {"rev-vdW-DF2": 0.0, "r²SCAN+rVV10": 0.4, "optB88-vdW": 0.0, "BEEF-vdW": 0.1}, "work_function_of_the_clean_slab_eV": {"rev-vdW-DF2": 5.22, "r²SCAN+rVV10": 5.12, "optB88-vdW": 5.23, "BEEF-vdW": 5.14}, "tilt_of_each_tail_degrees": [52], "thickness_Å": 11.8, "gauche_bonds_within_the_cell's_tails": 0, "each_molecule's_bonds_to_the_face_Å": ["O–Co 2.05, O–Co 2.10, O–Co 2.20"], "packings_relaxed_with_the_potential": 239, "DFT's_other_packings_above_it_eV_per_molecule": [0.01, 0.04]}, {"molecules_per_nm²": 3.17, "area_per_molecule_Å²": 31.5, "molecules_in_the_cell": 1, "k_points": "6×10, and 4×7 in r²SCAN+rVV10", "energy_of_the_equation_per_molecule_eV": {"rev-vdW-DF2": -2.48, "r²SCAN+rVV10": -2.6, "optB88-vdW": -2.95, "BEEF-vdW": -1.84}, "energy_per_area_in_rev-vdW-DF2_eV_per_nm²": -7.9, "change_of_work_function_eV": {"rev-vdW-DF2": -1.02, "r²SCAN+rVV10": -1.1, "optB88-vdW": -0.97, "BEEF-vdW": -0.87}, "change_of_moment_per_molecule_μB": {"rev-vdW-DF2": 0.1, "r²SCAN+rVV10": 0.4, "optB88-vdW": 0.1, "BEEF-vdW": 0.1}, "work_function_of_the_clean_slab_eV": {"rev-vdW-DF2": 5.22, "r²SCAN+rVV10": 5.11, "optB88-vdW": 5.24, "BEEF-vdW": 5.13}, "tilt_of_each_tail_degrees": [57], "thickness_Å": 11.3, "gauche_bonds_within_the_cell's_tails": 0, "each_molecule's_bonds_to_the_face_Å": ["O–Co 1.99, O–Co 2.01"], "packings_relaxed_with_the_potential": 236, "DFT's_other_packings_above_it_eV_per_molecule": [0.03, 0.13, 0.13]}], "between_the_densities": {"molecules_per_nm²_with_the_lowest_energy_per_molecule": {"rev-vdW-DF2": 4.76, "r²SCAN+rVV10": 3.81, "optB88-vdW": 4.76, "BEEF-vdW": 4.76}, "one_density_is_within_0.05_eV_of_the_lowest_in_every_method": true, "energy_of_each_added_molecule_eV": {"from 3.17 to 3.81 per nm²": {"rev-vdW-DF2": -2.4, "r²SCAN+rVV10": -3.3, "optB88-vdW": -3.0, "BEEF-vdW": -0.1}, "from 3.81 to 4.76 per nm²": {"rev-vdW-DF2": -3.0, "r²SCAN+rVV10": -2.7, "optB88-vdW": -3.3, "BEEF-vdW": -3.4}}, "note": "An added molecule's energy is a small difference between two layers, which magnifies their errors several times."}, "structure_of_one_layer": {"molecules_per_nm²": 4.76, "cell_Å": [[-4.927, 0.0, 0.0], [0.0, -4.267, 0.0], [0.0, 0.0, 42.0]], "atoms_Å": ["Co -3.69 -0.71 1.00 held", "Co -2.46 -1.42 3.00 held", "Co -3.70 -0.72 5.03", "Co -2.47 -1.40 6.95", "Co -1.23 -0.71 1.00 held", "Co 0.00 -1.42 3.00 held", "Co -1.21 -0.71 5.05", "Co 0.01 -1.45 7.04", "Co -2.46 -2.84 1.00 held", "Co -1.23 -3.56 3.00 held", "Co -2.46 -2.83 5.02", "Co -1.25 -3.55 6.96", "Co 0.00 -2.84 1.00 held", "Co -3.69 -3.56 3.00 held", "Co -0.00 -2.83 5.04", "Co -3.70 -3.54 6.92", "O -2.09 -4.24 8.69", "P -1.12 -4.83 9.75", "O -0.25 -3.71 10.43", "O -0.18 -5.87 9.11", "C -2.14 -5.53 11.06", "C -1.42 -5.78 12.39", "C -2.34 -6.43 13.42", "C -1.62 -6.78 14.72", "C -2.51 -7.42 15.78", "C -1.76 -7.78 17.05", "C -2.64 -8.41 18.13", "C -1.87 -8.76 19.40", "C -2.75 -9.38 20.49", "C -1.99 -9.73 21.77", "C -2.88 -10.33 22.85", "H -0.13 -7.11 9.84", "H -2.58 -6.46 10.66", "H -2.97 -4.82 11.19", "H -0.54 -6.42 12.23", "H -1.04 -4.82 12.79", "H -3.19 -5.75 13.64", "H -2.78 -7.35 12.99", "H -1.16 -5.86 15.14", "H -0.77 -7.46 14.49", "H -3.35 -6.74 16.02", "H -2.98 -8.33 15.36", "H -1.28 -6.87 17.46", "H -0.93 -8.47 16.81", "H -3.12 -9.32 17.73", "H -3.47 -7.72 18.38", "H -1.38 -7.85 19.80", "H -1.05 -9.46 19.16", "H -3.58 -8.68 20.74", "H -3.24 -10.29 20.10", "H -1.17 -10.44 21.52", "H -1.49 -8.82 22.15", "H -3.38 -11.24 22.50", "H -3.67 -9.62 23.15", "H -2.31 -10.58 23.76"]}, "run_times": ["rev-vdW-DF2 relaxation of a molecule in VASP, with the learned potential PET-MAD-S choosing the steps, 4 runs (40 atoms): 436 to 760 s each on 32 vCPUs (AMD EPYC).", "single points of a molecule in VASP, in rev-vdW-DF2, optB88-vdW, BEEF-vdW (40 atoms): 299 s on 32 vCPUs (Intel Xeon).", "single points of a molecule in VASP, in r²SCAN+rVV10 (40 atoms): 511 s on 32 vCPUs (AMD EPYC).", "rev-vdW-DF2 relaxation of a molecule in VASP, with the learned potential PET-MAD-S choosing the steps (2 atoms): 160 s on 8 vCPUs (AMD EPYC).", "single points of a molecule in VASP, in rev-vdW-DF2, optB88-vdW, BEEF-vdW (2 atoms): 206 s on 8 vCPUs (AMD EPYC).", "single points of a molecule in VASP, in r²SCAN+rVV10 (2 atoms): 183 s on 8 vCPUs (AMD EPYC).", "search over packings with the learned potential PET-MAD-S and D3, 18 runs (28 to 63 atoms): 163 to 805 s each on 16 vCPUs (AMD EPYC, Intel Xeon).", "rev-vdW-DF2 relaxation in VASP, with the learned potential PET-MAD-S choosing the steps, 11 runs (55 to 63 atoms): 3,365 to 14,499 s each on 32 vCPUs (AMD EPYC).", "rev-vdW-DF2 relaxation in VASP, with the learned potential PET-MAD-S choosing the steps, 8 runs (16 to 24 atoms): 1,077 to 5,184 s each on 16 vCPUs (AMD EPYC, Intel Xeon).", "single points in VASP, in rev-vdW-DF2, optB88-vdW, BEEF-vdW, with spin, 10 runs (16 to 63 atoms): 2,452 to 10,247 s each on 32 vCPUs (AMD EPYC, Intel Xeon).", "single points in VASP, in r²SCAN+rVV10, with spin, 6 runs (16 to 63 atoms): 4,084 to 11,177 s each on 32 vCPUs (AMD EPYC, Intel Xeon)."]}